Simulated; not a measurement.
{"formula": "TaRhPt2", "space_group": "Amm2", "property": "orbital make-up of the electronic states", "method": {"name": "r²SCAN, with Löwdin's projections of the states", "program": "our DFT code", "known_error": "In our tests on 61 crystals, our DFT code and VASP agreed within 0.05 eV on a centre and 1 point on a share nine times in ten, but another choice of orbitals often changes a share by 10 to 60% of itself, and typically moves a centre by 0.1 eV, or by 0.3 for an early metal's d and 0.7 for a metal's p."}, "notes": ["Our DFT code projects the states on free atoms' orbitals, made orthogonal by Löwdin's method, and our own script averages over energy, so counts and shares are approximate.", "A shell's centre is the mean energy of the middle 80% of its filled states, over all its element's atoms, and its marks are the means around their 10% and 90% points. Its count includes its share of the bonds, so a formally empty shell has one too.", "Energies are from the Fermi level, and states are counted down to −12 eV, or −17 for Ta 5d. A shell may have gaps between its marks, so its centre is a mean and needn't be a level. Weight in a distant band can pull a mark far out, and the centre too.", "Densities of states are of both spins, and are converged to about 5%, except beside narrow peaks and in dips. Those at the Fermi level are averaged over about 0.1 eV, so beside a steep edge they take in its tail.", "The rest of the states lies in shells that aren't named, such as most elements' outer s, or in no orbital, as between the atoms. Most metals' empty p shells aren't projected on, so their neighbours' counts and shares take in part of that weight.", "These states are calculated without spin–orbit coupling, which would split Pt 5d and Ta 5d."], "values": {"filled_shells": {"Ta 5d": {"electrons_per_atom": 3.8, "centre_eV": -3.92, "lower_mark_eV": -6.8, "upper_mark_eV": -1.3}, "Rh 4d": {"electrons_per_atom": 8.3, "centre_eV": -3.06, "lower_mark_eV": -5.8, "upper_mark_eV": -1.0}, "Pt 5d": {"electrons_per_atom": 8.9, "centre_eV": -4.37, "lower_mark_eV": -6.6, "upper_mark_eV": -1.7}}, "states_at_the_fermi_level_per_eV_per_atom": 0.31, "mean_states_per_eV_per_atom_in_ranges_from_the_fermi_level": {"−1.5 to 0 eV": 0.61, "−0.3 to 0 eV": 0.24, "0 to 0.3 eV": 0.7, "0 to 1.5 eV": 0.75}, "shares_at_the_fermi_level_percent": {"Rh 4d": 34, "Pt 5d": 27, "Ta 5d": 22, "the rest": 17}, "states_at_the_fermi_level_per_eV_per_atom_of_its_element": {"Ta 5d": 0.27, "Rh 4d": 0.43, "Pt 5d": 0.17}}, "structure": {"cell": {"a": 4.487, "b": 5.615, "c": 9.64}, "sites": [["Ta", "2a", 0, 0, 0], ["Ta", "2b", 0.5, 0, 0.329], ["Rh", "4d", 0, 0.2487, 0.7498], ["Pt", "2a", 0, 0, 0.4973], ["Pt", "2b", 0.5, 0, 0.8305], ["Pt", "4e", 0.5, 0.2485, 0.0831]], "relaxed_in": "r²SCAN", "starting_structure": "a guess, made by putting other elements into another crystal's structure, and relaxing or resizing it with learned potentials"}, "ground_state": {"method": "r²SCAN", "program": "our DFT code", "energy_above_hull_meV_per_atom": 19, "magnetic_order": "none"}, "notes_on_the_results": {"notes": ["Within 1.5 eV of the Fermi level the density of states, per eV and atom and averaged over about 0.1 eV, is highest (1.14) at the lower end of that range. Within 1.5 eV of the Fermi level it is lowest (0.19) at −0.10 eV.", "The remaining notes are on the crystal's structure and ground state.", "The crystal lies 19 meV per atom above another structure of this formula, one from our own calculations in space group Cmcm."]}, "run_times": {"this_property": ["Our DFT code, r²SCAN single point with density of states (8 atoms, 8×8×8 k-mesh, 2,940-point k-mesh for the density of states): 52 s on 16 vCPUs (AMD EPYC)."]}}